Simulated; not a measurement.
{"title": "Pt dissolved in V₂AlC", "series": ["Guests in V₂AlC, between the sites", "Guests in V₂AlC, on the Al site", "Guests in V₂AlC, on the C site", "Guests in V₂AlC, on the V site", "Pt in conducting carbides, between the sites", "Pt in conducting carbides, on a metal's site", "Pt in conducting carbides, on a non-metal's site"], "method": "Plane-wave PAW DFT in our DFT code, in a neutral periodic cell of the ideal crystal, of fixed size, at 0 K, with no zero-point energy or spin–orbit coupling. The learned potential PET-OMat-S 1.0 proposed starting structures, and gives none of the values. r²SCAN relaxed them with quicker settings: a 2×2×2 k-mesh, a smearing of 0.2 eV, coarser grids, larger cores for a host's late metals, and plane waves that fade out around 390 eV. r²SCAN's energies are single points at those structures, on a 6×6×5 mesh (interpolated from a coarser one) with that cutoff at 570 eV and a search for lower electronic and magnetic states, and are extrapolated from a smearing of 0.1 eV to none. PBEsol, RPBE and optB86b-vdW gave single points on the coarse mesh, with spin only where r²SCAN has moments and with those structures stretched to each one's own lattice, and take r²SCAN's correction for the mesh. As a second code, VASP repeated r²SCAN's single points on the coarse mesh, at 600 eV and with its own PAW datasets, and takes the same correction. It's left out where its run seems to have lost the guest's moment, or didn't converge.", "definitions": "A solution energy is that of putting one guest atom in the crystal, and is positive where that costs energy. The guest comes from face-centred cubic Pt. A removed host atom joins its own pure element (body-centred cubic V; face-centred cubic Al; diamond), so energies for different sites aren't for one equilibrium. A relaxation volume is by how much the defect would swell the crystal at a fixed shape (which the bulk modulus also assumes), from the cell's pressure. The strain energy is roughly what that swelling would take off the solution energy, and hasn't been taken off.", "known_errors": "These solution energies haven't been checked against measurements. In tests, a final mesh 1.6 times as dense moved 9 solution energies by 0.03 eV on average (0.9% of their size, and 0.06 eV at most). Cells of twice the size moved 15 solution energies by 0.05 eV on average (1.4% of their size, and 0.19 eV at most). VASP in our DFT code's place moved 9 solution energies by 0.01 eV on average (0.3% of their size, and 0.03 eV at most).", "host": {"name": "V₂AlC", "structure": "layered MAX phase", "space_group": "P6_3/mmc (194)", "r²SCAN lattice constants, Å": [2.886, 2.886, 13.119], "r²SCAN bulk modulus, GPa": 185, "supercell": "128 sites, at least 11.54 Å from their images", "formation energy, eV per atom": {"r²SCAN": -0.62, "PBEsol": -0.58, "RPBE": -0.56, "optB86b-vdW": -0.57, "r²SCAN in VASP": -0.62}}, "sites": {"on the V site": {"solution energy, eV": {"against pure V": {"r²SCAN": 1.76, "PBEsol": 1.85, "RPBE": 1.72, "optB86b-vdW": 1.77, "r²SCAN in VASP": 1.75}}, "agreement": "r²SCAN, PBEsol, RPBE and optB86b-vdW put it from 1.72 to 1.85 eV, a spread of 7% of r²SCAN's value.", "in r²SCAN": {"guest's nearest atoms' distances, Å": {"C": [2.29, 2.29, 2.3], "Al": [2.5, 2.51, 2.51], "V": [2.91, 2.91, 2.91, 2.91, 2.91, 2.91]}, "guest's moment, μB": 0.0, "relaxation volume, Å³": 4.3, "those distances in the perfect crystal, Å": {"C": [2.01, 2.01, 2.01]}, "guest's distance from the site, Å": 0.37, "largest move of a host atom, Å": 0.07, "strain energy of the fixed cell, eV": 0.01, "atoms around the guest (x y z from it, Å)": "C -1.49 0.86 -1.51; C 0.00 -1.72 -1.51; C 1.49 0.86 -1.52; Al -1.48 -0.86 1.83; Al 0.00 1.71 1.83; Al 1.48 -0.86 1.83; V 1.45 2.49 -0.39; V 2.88 0.01 -0.39; V -1.45 2.49 -0.39; V 1.43 -2.50 -0.39; V -1.43 -2.50 -0.39; V -2.88 0.01 -0.39; V 0.00 1.64 -2.60; V 1.42 -0.82 -2.60; V -1.42 -0.82 -2.60"}}, "on the Al site": {"solution energy, eV": {"against pure Al": {"r²SCAN": -0.37, "PBEsol": -0.41, "RPBE": -0.46, "optB86b-vdW": -0.39, "r²SCAN in VASP": -0.37}}, "agreement": "r²SCAN, PBEsol, RPBE and optB86b-vdW put it from -0.46 to -0.37 eV, a spread of 24% of r²SCAN's value.", "in r²SCAN": {"guest's nearest atoms' distances, Å": {"V": [2.76, 2.76, 2.76, 2.76, 2.76, 2.76], "Al": [2.79, 2.79, 2.79, 2.79, 2.79, 2.8]}, "guest's moment, μB": 0.0, "relaxation volume, Å³": 2.3, "those distances in the perfect crystal, Å": {"V": [2.72, 2.72, 2.72, 2.72, 2.72, 2.72], "Al": [2.89, 2.89, 2.89, 2.89, 2.89, 2.89]}, "guest's distance from the site, Å": 0.01, "largest move of a host atom, Å": 0.1, "strain energy of the fixed cell, eV": 0.0, "atoms around the guest (x y z from it, Å)": "V 1.43 0.83 2.21; V 1.43 0.83 -2.21; V -0.01 -1.66 -2.20; V -0.01 -1.66 2.20; V -1.44 0.83 -2.20; V -1.44 0.83 2.20; Al 2.79 -0.01 0.00; Al 1.38 2.42 0.00; Al 1.40 -2.42 0.00; Al -1.41 -2.41 0.00; Al -1.39 2.42 0.00; Al -2.80 -0.01 0.00"}}, "on the C site": {"solution energy, eV": {"against pure C": {"r²SCAN": 5.5, "PBEsol": 5.55, "RPBE": 5.11, "optB86b-vdW": 5.38, "r²SCAN in VASP": 5.49}}, "agreement": "r²SCAN, PBEsol, RPBE and optB86b-vdW put it from 5.11 to 5.55 eV, a spread of 8% of r²SCAN's value.", "in r²SCAN": {"guest's nearest atoms' distances, Å": {"V": [2.25, 2.25, 2.25, 2.84, 2.84, 2.84], "Al": [2.68, 2.68, 2.69]}, "guest's moment, μB": 0.0, "relaxation volume, Å³": 22.2, "those distances in the perfect crystal, Å": {"V": [2.01, 2.01, 2.01, 2.01, 2.01, 2.01]}, "guest's distance from the site, Å": 1.2, "largest move of a host atom, Å": 0.6, "strain energy of the fixed cell, eV": 0.19, "atoms around the guest (x y z from it, Å)": "V -1.95 -1.12 0.04; V 0.01 2.25 0.04; V 1.95 -1.12 0.04; Al 0.01 -1.68 2.09; Al -1.45 0.85 2.09; Al 1.46 0.84 2.09; V 0.00 -1.65 -2.31; V -1.43 0.83 -2.31; V 1.43 0.83 -2.31; C -1.45 -2.54 -1.24; C -2.92 0.01 -1.24; C 1.46 -2.54 -1.24; C -1.47 2.53 -1.24; C 1.48 2.53 -1.24; C 2.93 0.01 -1.24; V 0.00 -3.32 -0.11; V -2.88 1.67 -0.11; V 2.89 1.67 -0.11"}}, "added, as an interstitial": {"solution energy, eV": {"r²SCAN": 1.66, "PBEsol": 1.78, "RPBE": 1.55, "optB86b-vdW": 1.64, "r²SCAN in VASP": 1.61}, "agreement": "r²SCAN, PBEsol, RPBE and optB86b-vdW put it from 1.55 to 1.78 eV, a spread of 14% of r²SCAN's value.", "in r²SCAN": {"form": "The guest lies off the sites, 1.67 Å from the nearest.", "guest's nearest atoms' distances, Å": {"Al": [2.22, 2.22, 2.22], "V": [2.73, 2.73, 2.74, 2.74, 2.74, 2.74]}, "guest's moment, μB": 0.0, "relaxation volume, Å³": 19.7, "atoms around the guest (x y z from it, Å)": "Al -1.92 1.12 0.00; Al 0.01 -2.22 0.00; Al 1.92 1.11 0.00; V 0.00 1.66 -2.17; V 1.44 -0.83 -2.17; V -1.44 -0.83 -2.17; V 0.00 1.66 2.17; V 1.44 -0.83 2.17; V -1.44 -0.83 2.17; C 0.00 0.00 -3.30; C 0.00 0.00 3.30; Al -2.89 -1.67 0.00; Al 0.00 3.34 0.00; Al 2.90 -1.67 0.00", "strain energy of the fixed cell, eV": 0.15}}}, "run_times": ["r²SCAN relaxation of the perfect supercell, in our DFT code (128 atoms): 65 s on 16 vCPUs (AMD EPYC).", "r²SCAN single points at the full cutoff, on the fine mesh with a search for lower electronic states, and on the coarse mesh, in our DFT code, 7 runs (128 to 129 atoms): 48 to 84 s each on one H100.", "single points in PBEsol, RPBE, optB86b-vdW, in our DFT code, 5 runs (128 to 129 atoms): 13 to 49 s each on one H100.", "relaxations of a reference crystal or molecule in each functional, in our DFT code, 10 runs (1 to 8 atoms): 5 to 66 s each on 8 vCPUs (AMD EPYC, AMD EPYC 9755).", "a search for single sites' forms with the learned potential PET-OMat-S 1.0, which only proposes structures, 3 runs (128 atoms): 43 to 71 s each on 4 vCPUs (AMD EPYC).", "r²SCAN relaxations of one site, in our DFT code, 3 runs (128 atoms): 115 to 137 s each on 8 vCPUs (AMD EPYC 9755, Intel Xeon Platinum 8488C).", "a search for forms and paths with the learned potential PET-OMat-S 1.0, which only proposes structures (129 atoms): 1,281 s on 8 vCPUs (AMD EPYC).", "a stretch of the search for the lowest path, which is many r²SCAN relaxations and elastic bands, in our DFT code (129 atoms): 399 s on one H100."]}